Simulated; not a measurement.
{"property": "binding of a point defect to a dislocation", "host": "Al", "host_structure": "fcc", "dislocation": "1/2⟨110⟩ edge dislocation", "burgers_vector": "1/2⟨110⟩, 2.84 Å long", "line": "⟨112⟩", "glide_plane": "{111}", "defect": "Ta in place of Al", "series": ["Substitutes for Al, and its vacancy, at the 1/2⟨110⟩ edge dislocation in Al, by defect", "Ta in place of Al at the dislocations of Al, by dislocation", "Substitutional Ta at the 1/2⟨110⟩ edge dislocation in fcc elements, by host"], "definition": "The defect's energy in the perfect crystal less that at its best place found at the core, each over the same cell without it, so that a positive value means attraction. The defect is defined by the atoms added and removed, and may take any shape.", "cell": "A periodic cell of 744 atoms, 9.8 Å long along the line, has two straight dislocations of opposite sign. Each lies 25 Å from the nearest other, and the cell was strained to cancel its mean normal stresses across the line, which leaves shear stresses of up to 0.4 GPa. Like dislocations repeat every 44 Å on a glide plane, which makes a split or spread core narrower than a lone one. One dislocation takes the defect.", "method": "Plane-wave PAW DFT in our DFT code, at 0 K, with no vibrations or spin–orbit coupling. Every run has a cutoff of 330 eV (the middle of its fade, and below the program's default for many elements) and Gaussian smearing of 0.25 eV. PBEsol relaxed the structures, at its own lattice. The values in r²SCAN and RPBE are single points on those, scaled to each one's own volume. Each supercell's energy follows our DFT code's search for lower electronic states, magnetic ones included. The reference is a perfect supercell of 288 atoms with the same length along the line. Forces are under 0.02 eV/Å, with the atoms over 11 Å across the line from the defect held, on a 1×1×2 k-mesh that is shifted by a quarter step. Half-shifted meshes of 2×2×7 and 3×3×7 in the two cells, run from the same moments with no new search, change PBEsol's binding by -0.04 eV, which is added to each method's value. They also decide between places within 0.08 eV.", "search": "At the core the learned potential PET-MAD made 45 relaxations, from unlike sites and from random leaps. DFT relaxed 6 structures: the lowest of those and some sites picked for their strain or bonding. The perfect crystal was searched likewise, with 1 in DFT.", "known_errors": "This kind of calculation narrowly missed its check against measurements. r²SCAN gave 9 of 13 bindings within a factor of 1.5 (median error 18%), while H in Al, N in Fe, O in Ta and Ag in Al were 36 to 70% too weak. Differences between like cases had 13 of 16 signs right, but a median error of 53%, where 50% was allowed. That covers only the hosts Al, Fe, Ni, Cu, Ag, Ta and W. In a test with embedded-atom potentials, this cell bound a vacancy 16% more strongly in Al and 26% more strongly in Cu than a cell over twice as wide. In 5 DFT repeats, a line at least half as long again changed the binding by 0.015 eV (3%) on average. In 11 random cases, a search twice as wide and from another seed changed none by over 0.03 eV (3%). On nine bindings in Al, Cu, Mo and W, eight of them in smaller cells, r²SCAN in VASP differed by 0.012 eV (2%) on average, and by at most 0.035 eV (9%). On 27 in Al, Nb and Ta it differed by 0.029 eV (4%) on average, and most for Fe, whose moments differed too: by 0.12 eV (14%) in Ta, and by 0.23 eV in Nb, where our DFT code found no binding. In 58 tests of r²SCAN, PBEsol and RPBE on small cells, these settings gave forces within 0.5% of those at 600 eV with the default cores.", "doubts": ["Some of these results are doubtful; see the notes after them."], "binding_energy_eV": {"PBEsol": -0.04, "r²SCAN": -0.03, "RPBE": -0.04}, "agreement": "At least one is within 0.03 eV of zero, so the sign is unsure. They span 0.01 eV, or 27% of their mean size.", "by_place": {"about": "PBEsol's binding at each unlike place that it relaxed, on the relaxations' mesh, plus the finer meshes' change of the best place's binding. So the other rows can be 0.1 eV off.", "columns": ["x from the core's middle (Å)", "y", "the clean site's volume (% over the crystal's)", "nearest atoms", "binding (eV)"], "rows": [[-0.8, -0.9, -1.4, "12 Al at 2.70–2.94 Å", -0.04], [3.4, -12.7, 0.0, "12 Al at 2.81–2.82 Å", 0.01, "between the dislocations"], [1.9, -0.9, -1.7, "12 Al at 2.70–2.99 Å", -0.06], [3.3, -3.4, -2.4, "12 Al at 2.73–2.85 Å", -0.1], [4.5, -0.9, -1.9, "12 Al at 2.69–3.19 Å", -0.12], [-2.5, 1.3, 8.0, "13 Al at 2.74–3.31 Å", -0.15]]}, "structures_in_PBEsol": {"about": "Of the main states. Atoms are given in Å from the guest, with z along the line, and at the core y normal to {111}. The crystal's nearest neighbours are 2.84 Å apart. A Löwdin charge depends on its basis, and suits only a comparison of the two places.", "clean_core": {"atoms_unlike_the_crystal's_by_common_neighbour_analysis_in_4.92_ang_of_line": {"hcp": 7, "other": 8}}, "at_the_core": {"ang_from_the_core's_middle": 1.2, "side": "the extra half-plane's (compressed)", "clean_site's_Voronoi_volume_percent_over_the_crystal's": -1.4, "nearest_atoms": "12 Al at 2.70–2.94 Å", "ang_off_its_site": 0.09, "host_atoms_that_moved_over_0.3_bonds": 0, "Lowdin_charge_e": 0.03, "moment_added_to_the_cell_muB": 0.0, "atoms": ["Ta 0.00 0.00 0.00", "Al -2.70 -0.10 0.10", "Al 2.70 -0.10 0.06", "Al -0.07 2.30 1.49", "Al -1.33 -0.11 -2.43", "Al 1.34 -0.11 -2.44", "Al 1.36 -0.04 2.44", "Al -1.34 -0.05 2.47", "Al -1.37 -2.40 -0.69", "Al 1.34 -2.41 -0.69", "Al 1.42 2.26 -1.01", "Al -1.55 2.26 -1.02", "Al -0.01 -2.38 1.72", "Al -0.01 -2.50 -3.21", "Al 3.11 2.29 1.39", "Al -2.76 -2.46 1.81", "Al 2.73 -2.50 1.80", "Al -0.10 2.31 -3.57", "Al -3.31 2.33 1.30"]}, "in_the_perfect_crystal": {"nearest_atoms": "12 Al at 2.81–2.82 Å", "ang_off_its_site": 0.0, "host_atoms_that_moved_over_0.3_bonds": 0, "Lowdin_charge_e": 0.04, "moment_added_to_the_cell_muB": 0.0, "atoms": ["Ta 0.00 0.00 0.00", "Al 0.00 -2.30 1.61", "Al 0.00 2.30 -1.61", "Al -1.40 -2.29 -0.82", "Al 1.40 2.29 0.82", "Al -1.41 0.00 -2.44", "Al 1.41 0.00 2.44", "Al 2.82 0.00 0.00", "Al -2.82 0.00 0.00", "Al 1.40 -2.30 -0.82", "Al -1.40 2.30 0.82", "Al 1.41 0.00 -2.44", "Al -1.41 0.00 2.44", "Al -2.87 2.34 -1.65", "Al 2.87 -2.34 1.65", "Al -2.87 -2.34 1.65", "Al 2.87 2.34 -1.65", "Al 0.00 -2.34 -3.34", "Al 0.00 2.34 3.34"]}}, "notes_on_the_results": {"doubts": ["The defect is hardly bound or is repelled, so the value is only that of the best place tried, 1 Å from the core's middle, and would tend to zero farther out."]}, "run_times": ["PBEsol relaxation of the host alone in the dipole's cell, with a search for lower electronic states, in our DFT code (744 atoms): 41 s on one H100.", "a search of a defect's sites and shapes, with the learned potential PET-MAD, 2 runs (288 to 744 atoms): 111 to 205 s each on 16 vCPUs (AMD EPYC, Intel Xeon).", "PBEsol relaxation of the defect in the dipole's cell, with a search for lower electronic states, in our DFT code, 2 runs (744 atoms): 49 to 52 s each on one H100.", "PBEsol relaxation of the defect in the dipole's cell, with a search for lower electronic states, in our DFT code, 4 runs (744 atoms): 46 to 53 s each on one H200.", "PBEsol single point of the host alone in the dipole's cell, on a finer mesh, in our DFT code (744 atoms): 31 s on one H100.", "PBEsol single point of the defect in the dipole's cell, on a finer mesh, in our DFT code, 3 runs (744 atoms): 35 to 38 s each on one H100.", "r²SCAN single point of the defect in the dipole's cell, with a search for lower electronic states, in our DFT code (744 atoms): 56 s on one H200.", "r²SCAN single point of the host alone in the dipole's cell, with a search for lower electronic states, in our DFT code (744 atoms): 47 s on one H100.", "RPBE single point of the defect in the dipole's cell, with a search for lower electronic states, in our DFT code (744 atoms): 37 s on one H200.", "RPBE single point of the host alone in the dipole's cell, with a search for lower electronic states, in our DFT code (744 atoms): 30 s on one H200.", "PBEsol relaxation of the host alone in the perfect supercell, with a search for lower electronic states, in our DFT code (288 atoms): 209 s on 8 vCPUs (AMD EPYC).", "PBEsol relaxation of the defect in the perfect supercell, with a search for lower electronic states, in our DFT code (288 atoms): 413 s on 8 vCPUs (AMD EPYC).", "PBEsol single point of the host alone in the perfect supercell, on a finer mesh, in our DFT code (288 atoms): 161 s on 32 vCPUs (AMD EPYC).", "PBEsol single point of the defect in the perfect supercell, on a finer mesh, in our DFT code (288 atoms): 125 s on 32 vCPUs (AMD EPYC).", "r²SCAN single point of the defect in the perfect supercell, with a search for lower electronic states, in our DFT code (288 atoms): 614 s on 8 vCPUs (AMD EPYC).", "r²SCAN single point of the host alone in the perfect supercell, with a search for lower electronic states, in our DFT code (288 atoms): 309 s on 8 vCPUs (AMD EPYC).", "RPBE single point of the defect in the perfect supercell, with a search for lower electronic states, in our DFT code (288 atoms): 223 s on 8 vCPUs (AMD EPYC).", "RPBE single point of the host alone in the perfect supercell, with a search for lower electronic states, in our DFT code (288 atoms): 231 s on 8 vCPUs (AMD EPYC)."]}